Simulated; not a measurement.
{"formula": "Ba5Au3", "space_group": "I4/mcm", "property": "Bader charges", "method": {"name": "r²SCAN, with Bader's analysis of the density", "program": "our DFT code", "known_error": "In our tests on over 100 crystals, our DFT code's and VASP's mean charges of an element differed by 0.01 e in the median, and by about 0.3 e at most, in perchlorates, where our DFT code's match a calculation with all the electrons."}, "notes": ["Sites are numbered by element in the order of the structure's list, and are given only where an element's atoms differ by 0.05 e or more.", "A Bader charge is not an oxidation state: in a salt it's usually smaller, and in an alloy it also counts how the atoms share the space.", "Our own script averages the atoms' charges, and gives any maximum of the density on a bond between two like atoms of a non-metal or metalloid to those atoms.", "Electrons between the atoms, as in an electride, count as an atom's unless the density has a maximum there.", "The values leave out spin–orbit coupling."], "structure": {"cell": {"a": 8.614, "c": 16.533}, "sites": [["Ba", "4c", 0, 0, 0], ["Ba", "16l", 0.1731, 0.6731, 0.1418], ["Au", "4a", 0, 0, 0.25], ["Au", "8h", 0.379, 0.879, 0]], "relaxed_in": "r²SCAN", "starting_structure": "a guess, made by putting other elements into another crystal's structure, and relaxing or resizing it with learned potentials"}, "values": {"mean_charges_e": {"Ba": 0.98, "Au": -1.61}, "charges_of_unlike_sites_e": {"Au1": -1.87, "Au2": -1.49}, "mean_basin_volumes_Å3": {"Ba": 35.0, "Au": 43.5}, "electrons_outside_the_atoms_per_formula_unit": 0.06}, "ground_state": {"method": "r²SCAN", "program": "our DFT code", "energy_above_hull_meV_per_atom": 34, "magnetic_order": "none"}, "notes_on_the_results": {"notes": ["The density has maxima away from the nuclei, whose 0.06 electrons per formula unit belong to no atom."]}, "run_times": {"this_property": ["Our DFT code, r²SCAN single point with Bader charges (16 atoms, 147 k-points): 56 s on 4 vCPUs (Intel Xeon)."]}}